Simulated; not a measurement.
{"series": "The 180° wall on (10-10), the zigzag inversion boundary IDB*, in AlN, a bulk crystal strained across its polar axis, by +2% in both directions, with c relaxed, as in a film, with a defect at (0.667, 0.333, 0) of the non-polar parent's cell, in a supercell of 216 sites", "what_changes": "the defect", "about": "These values are gathered from the members' own records, and the series may have further members that aren't given here. A pair of members is compared in the methods that have both. The methods disagree on it if two put it in opposite orders, each by more than any stated margin, and it's otherwise too close to tell if one is within that margin. Signs are counted likewise. A percentage is null where the mean size is within the margin. Agreement between methods doesn't show that they're right.", "quantities": [{"quantity": "the defect's binding energy to the wall, in eV", "methods_and_checks": ["Plane-wave PAW DFT at 0 K in the DFT code. The structures are r²SCAN+rVV10's, and the other methods are single points on those, scaled to their own lattices. No measured binding energy was found. In cells of 1.5 to 2.25 times the area, those of 54 cases in wurtzites changed on average by 7% of their mean size (one more took another form), three in PbTiO₃ by 27% and nine in HfO₂ by 23%."], "members": [{"member": "C in place of N, with a charge of −1", "r²SCAN+rVV10": 0.032, "r²SCAN": 0.032, "PBEsol": 0.026, "LDA": 0.027, "HSE06": 0.029}, {"member": "O in place of N, with a charge of +1", "r²SCAN+rVV10": 0.116, "r²SCAN": 0.116, "PBEsol": 0.113, "LDA": 0.114, "HSE06": 0.12}, {"member": "a vacancy of N, with a charge of +1", "r²SCAN+rVV10": 0.189, "r²SCAN": 0.186, "PBEsol": 0.168, "LDA": 0.175, "HSE06": 0.177}], "agreement": {"margin": 0.02, "all methods": {"on_each_member's_sign": {"agree": 3, "disagree": 0}, "on_each_pair's_order": {"agree": 3, "disagree": 0}}, "r²SCAN against r²SCAN+rVV10": {"on_each_member's_sign": {"agree": 3, "disagree": 0}, "on_each_pair's_order": {"agree": 3, "disagree": 0}, "mean_difference": -0.001, "mean_absolute_difference_as_percent_of_the_mean_size": 0.9, "mean_absolute_difference_in_changes_between_members_as_percent_of_their_mean_size": 1.9}, "PBEsol against r²SCAN+rVV10": {"on_each_member's_sign": {"agree": 3, "disagree": 0}, "on_each_pair's_order": {"agree": 3, "disagree": 0}, "mean_difference": -0.01, "mean_absolute_difference_as_percent_of_the_mean_size": 8.9, "mean_absolute_difference_in_changes_between_members_as_percent_of_their_mean_size": 11.5}, "LDA against r²SCAN+rVV10": {"on_each_member's_sign": {"agree": 3, "disagree": 0}, "on_each_pair's_order": {"agree": 3, "disagree": 0}, "mean_difference": -0.007, "mean_absolute_difference_as_percent_of_the_mean_size": 6.2, "mean_absolute_difference_in_changes_between_members_as_percent_of_their_mean_size": 7.6}, "HSE06 against r²SCAN+rVV10": {"on_each_member's_sign": {"agree": 3, "disagree": 0}, "on_each_pair's_order": {"agree": 3, "disagree": 0}, "mean_difference": -0.00367, "mean_absolute_difference_as_percent_of_the_mean_size": 5.6, "mean_absolute_difference_in_changes_between_members_as_percent_of_their_mean_size": 10.2}}}, {"quantity": "the barrier of the step through the defect, as the mean of its two directions, less the clean wall's, in eV", "methods_and_checks": ["Plane-wave PAW DFT at 0 K in the DFT code. The structures are r²SCAN+rVV10's, and the other methods are single points on those, scaled to their own lattices. These barriers are for a periodic cell, and none has been checked against a measurement. In AlN eight defects' effects on one changed by 100% of their mean size, on average, in a cell of twice the area. The wall was held flat, so that all the rows of atoms in one plane reverse together. A wall that moves row by row meets lower barriers."], "members": [{"member": "C in place of N, with a charge of −1", "r²SCAN+rVV10": -0.12, "r²SCAN": -0.12, "PBEsol": -0.113, "LDA": -0.117, "HSE06": -0.12}, {"member": "O in place of N, with a charge of +1", "r²SCAN+rVV10": -0.074, "r²SCAN": -0.069, "PBEsol": -0.074, "LDA": -0.082, "HSE06": -0.068}, {"member": "a vacancy of N, with a charge of +1", "r²SCAN+rVV10": -0.235, "r²SCAN": -0.23, "PBEsol": -0.223, "LDA": -0.229, "HSE06": -0.215}], "agreement": {"margin": 0.02, "all methods": {"on_each_member's_sign": {"agree": 3, "disagree": 0}, "on_each_pair's_order": {"agree": 3, "disagree": 0}}, "r²SCAN against r²SCAN+rVV10": {"on_each_member's_sign": {"agree": 3, "disagree": 0}, "on_each_pair's_order": {"agree": 3, "disagree": 0}, "mean_difference": 0.00333, "mean_absolute_difference_as_percent_of_the_mean_size": 2.3, "mean_absolute_difference_in_changes_between_members_as_percent_of_their_mean_size": 3.1}, "PBEsol against r²SCAN+rVV10": {"on_each_member's_sign": {"agree": 3, "disagree": 0}, "on_each_pair's_order": {"agree": 3, "disagree": 0}, "mean_difference": 0.00633, "mean_absolute_difference_as_percent_of_the_mean_size": 4.4, "mean_absolute_difference_in_changes_between_members_as_percent_of_their_mean_size": 7.5}, "LDA against r²SCAN+rVV10": {"on_each_member's_sign": {"agree": 3, "disagree": 0}, "on_each_pair's_order": {"agree": 3, "disagree": 0}, "mean_difference": 0.000333, "mean_absolute_difference_as_percent_of_the_mean_size": 4.0, "mean_absolute_difference_in_changes_between_members_as_percent_of_their_mean_size": 8.7}, "HSE06 against r²SCAN+rVV10": {"on_each_member's_sign": {"agree": 3, "disagree": 0}, "on_each_pair's_order": {"agree": 3, "disagree": 0}, "mean_difference": 0.00867, "mean_absolute_difference_as_percent_of_the_mean_size": 6.1, "mean_absolute_difference_in_changes_between_members_as_percent_of_their_mean_size": 12.4}}}, {"quantity": "the highest climb to pass the defect, in the harder direction, less the clean wall's barrier, in eV", "methods_and_checks": ["Plane-wave PAW DFT at 0 K in the DFT code. The structures are r²SCAN+rVV10's, and the other methods are single points on those, scaled to their own lattices. These barriers are for a periodic cell, and none has been checked against a measurement. In AlN eight defects' effects on one changed by 100% of their mean size, on average, in a cell of twice the area. The wall was held flat, so that all the rows of atoms in one plane reverse together. A wall that moves row by row meets lower barriers."], "members": [{"member": "C in place of N, with a charge of −1", "r²SCAN+rVV10": 0.075, "r²SCAN": 0.075, "PBEsol": 0.068, "LDA": 0.07, "HSE06": 0.073}, {"member": "O in place of N, with a charge of +1", "r²SCAN+rVV10": 0.134, "r²SCAN": 0.136, "PBEsol": 0.124, "LDA": 0.123, "HSE06": 0.137}, {"member": "a vacancy of N, with a charge of +1", "r²SCAN+rVV10": 0.21, "r²SCAN": 0.207, "PBEsol": 0.187, "LDA": 0.194, "HSE06": 0.197}], "agreement": {"margin": 0.02, "all methods": {"on_each_member's_sign": {"agree": 3, "disagree": 0}, "on_each_pair's_order": {"agree": 3, "disagree": 0}}, "r²SCAN against r²SCAN+rVV10": {"on_each_member's_sign": {"agree": 3, "disagree": 0}, "on_each_pair's_order": {"agree": 3, "disagree": 0}, "mean_difference": -0.000333, "mean_absolute_difference_as_percent_of_the_mean_size": 1.2, "mean_absolute_difference_in_changes_between_members_as_percent_of_their_mean_size": 3.7}, "PBEsol against r²SCAN+rVV10": {"on_each_member's_sign": {"agree": 3, "disagree": 0}, "on_each_pair's_order": {"agree": 3, "disagree": 0}, "mean_difference": -0.0133, "mean_absolute_difference_as_percent_of_the_mean_size": 9.5, "mean_absolute_difference_in_changes_between_members_as_percent_of_their_mean_size": 11.9}, "LDA against r²SCAN+rVV10": {"on_each_member's_sign": {"agree": 3, "disagree": 0}, "on_each_pair's_order": {"agree": 3, "disagree": 0}, "mean_difference": -0.0107, "mean_absolute_difference_as_percent_of_the_mean_size": 7.6, "mean_absolute_difference_in_changes_between_members_as_percent_of_their_mean_size": 8.1}, "HSE06 against r²SCAN+rVV10": {"on_each_member's_sign": {"agree": 3, "disagree": 0}, "on_each_pair's_order": {"agree": 3, "disagree": 0}, "mean_difference": -0.004, "mean_absolute_difference_as_percent_of_the_mean_size": 4.3, "mean_absolute_difference_in_changes_between_members_as_percent_of_their_mean_size": 11.9}}}]}